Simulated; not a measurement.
{"reaction": "TiCl4 + (CH3)2NNH2 → Ti(CH3N(CH3)NH)Cl3 + HCl", "what": "Protolysis in the gas: the CH3N(CH3)NH of (CH3)2NNH2 takes the place of Cl on Ti, and that leaves with its H.", "about": "One reaction of two uncharged molecules in the gas. The first is a precursor for atomic layer or chemical vapour deposition, a fragment of one or the product of its earlier exchanges, and the other a co-reactant, etchant, by-product or radical that it may meet. Such reactions run where doses overlap, and are only analogues of those on a surface. The reaction was listed by rule, so the same pair may react faster in another way, and its molecules may never have been made. Each is taken as a monomer, though some, such as BH3 and many of Al's, dimerise. Formulas show which atoms are joined, and no multiple bonds.", "method": {"program": "PySCF 2.15.1, in Gaussian basis sets with density fitting. Elements beyond Kr have scalar-relativistic core potentials, and lighter ones no relativity.", "search": "The learned potential OrbMol-v2 searched each molecule's shapes, conformers and spins. It sought the path from random guesses with the bonds half made, and by drawing the free molecules together, and followed each saddle down on both sides. Isomers of one complex are taken to interconvert freely.", "structures": "The lowest few forms of each molecule and the lowest path's saddles were relaxed in ωB97X-D3(BJ), in def2-TZVP with def2-SVP on C and H. So were that path's intermediates, and the reactants' complex and the deepest one where the potential binds them by over 34 kJ/mol, in one whole spin. That functional also gave the harmonic vibrations (by finite differences), the dipoles, the Mayer bond orders and the Hirshfeld charges, whose free atoms are spherical, spin-restricted Hartree–Fock ones.", "energies": "Single points on those structures in def2-TZVPD, with no counterpoise correction. ωB97M-V is the main method, and each molecule has the spin that is lowest in it. Open shells are unrestricted, and so is a singlet saddle, pair's complex or molecule with a partly filled d shell, where ωB97X-D3(BJ) finds that lower. Those states were tested for stability only in that functional, from which the others start. The d⁰ molecules of Cr, Ru and Os were tested too, unless a doubt says otherwise, but are taken as open shells only where all four functionals prefer that by 8 kJ/mol or more, since exact exchange favours it. Other singlet molecules are restricted and untested. r²SCAN has no exact exchange, and usually puts barriers too low. Spin–orbit coupling is left out, but for the levels of free O, OH and halogen atoms, which are from separate first-order PBE0 runs in our DFT code.", "CCSD(T)": "On restricted Hartree–Fock orbitals with a frozen core, in def2-TZVPP, plus MP2's change on going to def2-QZVPP. It isn't extrapolated to a complete basis. Transition metals' outer s and p shells, and the d shells of Ga to Br and In to I, are correlated in these valence bases with no counterpoise correction, which overbinds their saddles and complexes (by up to 26 kJ/mol, or 39%, in a few tests in MP2).", "thermal_terms": "Ideal gases at 1 bar, of rigid rotors with unscaled harmonic vibrations, each in one conformer. The entropy of modes under about 100 cm⁻¹ is damped by Grimme's formula. All the methods share these terms.", "rates": "Transition-state theory from the free reactants over each saddle, with Eckart's tunnelling. That is in series with their meeting, as hard spheres 5 Å across, and with the products' parting, by detailed balance with such a meeting (or for a single product, with its falling apart at kT/h). They're forward rates, in the limit of high pressure, with any complex in a steady state. An error of 10 kJ/mol changes one eightfold at 300 °C. The shared entropies' error can be tenfold too, and isn't in the spread."}, "known_errors": ["Against measurements on small molecules, ωB97M-V missed three of our five marks. Its reaction enthalpies are off by 7 kJ/mol on average (8%) in 27 cases with no transition metal, which passed, and by 20 (24%) in 14 with one, which missed. Its 16 rates of abstraction are off threefold on average, which passed. Its 12 other rates are off twentyfold, and their changes between like cases by 106%, which missed. The worst are its only two of transition metals: Ti(NMe2)4 with NH3 is ten million times too slow, for no known reason, and Fe(CO)4 with H2, which changes spin, 20,000 times too fast. Its 20 activation energies are off by 7 kJ/mol (42%), which missed. In that order CCSD(T), which lacks that Ti case, is off by 6%, 16%, elevenfold, eightfold and 21%. Four more cases have no calculated rate. Nearly all the rates are of silanes and germanes, and none is of Mo, W, Ru, Rh or Ir, nor of an exchange between centres, a silylation, an addition to an oxo or a transfer of O.", "In 47 random cases with a rate, most of them small, a separate search from other random starts gave one over ten times higher in 1 (2%), by 300,000 times, and over ten times lower in 2.", "DFT refines only the potential's lowest saddle for a stage, unless that fails. "], "molecules": {"TiCl4": {"spin": "singlet", "reacting_bonds": ["Ti–Cl 2.16 Å, order 1.20"], "dipole_D": 0.0, "symmetry_number": 12}, "(CH3)2NNH2": {"spin": "singlet", "reacting_bonds": ["H–N 1.01 Å, order 0.99"], "dipole_D": 1.7, "symmetry_number": 1}, "Ti(CH3N(CH3)NH)Cl3": {"spin": "singlet", "reacting_bonds": ["Ti–N 1.83 Å, order 1.03; summed over that group's 2 donor atoms, 1.42"], "dipole_D": 6.47, "symmetry_number": 1}, "HCl": {"spin": "singlet", "reacting_bonds": ["H–Cl 1.28 Å, order 0.99"], "dipole_D": 1.26, "symmetry_number": 1}}, "reaction_enthalpy_at_298_K_kJ_mol": {"ωB97M-V": -13.9, "PW6B95-D3(BJ)": -9.6, "PBE0-D3(BJ)": -8.6, "r²SCAN-D4": -3.1, "CCSD(T)": -18.3, "range": "15.2 kJ/mol, 142% of their mean size", "signs": "agree"}, "of_which_zero_point_kJ_mol": -13.1, "reaction_entropy_at_298_K_J_mol_K": -18.0, "ωB97M-V_reaction_free_energy_at_1_bar_kJ_mol": {"100 °C": -6.9, "200 °C": -4.9, "300 °C": -3.1, "400 °C": -1.5}, "paths": [{"whole_spin": "singlet", "tries": 128, "path": "The lowest found. A lower one may exist.", "stages": [{"saddle_between": "the reactants' complex and the products' complex, by descents in DFT", "imaginary_mode_cm-1": "825i", "enthalpy_over_the_free_reactants_at_298_K_kJ_mol": {"ωB97M-V": 10.1, "PW6B95-D3(BJ)": 9.9, "PBE0-D3(BJ)": 0.7, "r²SCAN-D4": 1.6, "CCSD(T)": 8.6, "range": "9.4 kJ/mol, of values near zero", "signs": "too near zero to tell"}, "of_which_zero_point_kJ_mol": -9.7, "entropy_at_298_K_J_mol_K": -171.6, "parting": ["Ti–Cl 3.13 Å, order 0.24", "H–N 1.30 Å, order 0.36"], "forming": ["Ti–N 2.00 Å, order 0.74; summed over that group's 2 donor atoms, 1.17", "H–Cl 1.52 Å, order 0.60"], "charge_on_the_first_reactants_atoms_e": -0.35, "structure_Å": "Ti 0.00 0.00 0.00; Cl -0.73 -1.14 1.72; Cl -1.25 1.79 0.17; Cl 2.13 0.32 0.37; Cl 0.71 1.37 -2.72; C 1.33 -1.91 -2.14; H 1.02 -2.41 -3.07; H 1.78 -0.94 -2.38; H 2.06 -2.52 -1.60; N 0.16 -1.72 -1.26; C -0.46 -3.00 -0.90; H -0.73 -3.55 -1.82; H -1.36 -2.82 -0.29; H 0.25 -3.58 -0.31; N -0.76 -0.73 -1.69; H -0.20 0.19 -2.42; H -1.69 -1.08 -1.87"}], "lowest_complexes_found": [{"what": "the reactants' complex", "enthalpy_over_the_free_reactants_at_298_K_kJ_mol": {"ωB97M-V": -73.6, "PW6B95-D3(BJ)": -73.1, "PBE0-D3(BJ)": -71.3, "r²SCAN-D4": -70.4, "range": "3.2 kJ/mol, 4% of their mean size", "signs": "agree"}, "entropy_at_298_K_J_mol_K": -179.5, "parting": ["Ti–Cl 2.21 Å, order 1.06", "H–N 1.02 Å, order 0.97"], "forming": ["Ti–N 2.34 Å, order 0.40; summed over that group's 2 donor atoms, 0.43", "H–Cl 2.57 Å, order 0.04"], "charge_on_the_first_reactants_atoms_e": -0.2}]}], "rates": {"°C": [100, 200, 300, 400], "log10_rate_constant_cm3_per_molecule_and_s": {"ωB97M-V": [-16.7, -16.3, -16.0, -15.8], "PW6B95-D3(BJ)": [-16.6, -16.3, -16.0, -15.8], "PBE0-D3(BJ)": [-15.5, -15.3, -15.2, -15.1], "r²SCAN-D4": [-15.5, -15.4, -15.3, -15.1], "CCSD(T)": [-16.5, -16.1, -15.9, -15.7], "range": [1.2, 1.0, 0.8, 0.7]}, "ωB97M-V_log10_chance_per_collision": [-7.2, -6.9, -6.6, -6.4], "ωB97M-V_limited_at_300_°C_by": "a saddle", "ωB97M-V_tunnelling_factor_at_the_highest_saddle": [1.6, 1.3, 1.2, 1.2]}, "run_times": ["search over shapes, conformers and spins, with the learned potential OrbMol-v2, 4 runs (2 to 15 atoms): 10 to 72 s each on 4 vCPUs (AMD EPYC, Intel Xeon).", "ωB97X-D3(BJ) relaxations and vibrations, and single points in four functionals, in PySCF, 2 runs (5 to 15 atoms): 186 to 1,495 s each on 8 vCPUs (AMD EPYC).", "ωB97X-D3(BJ) relaxations and vibrations, and single points in four functionals, in PySCF, 2 runs (2 to 12 atoms): 8 to 291 s each on 4 vCPUs (AMD EPYC).", "search for a reaction's path, with the learned potential OrbMol-v2, 2 runs (17 atoms): 342 to 408 s each on 16 vCPUs (AMD EPYC).", "ωB97X-D3(BJ) saddle search and vibrations, and single points in four functionals, in PySCF (17 atoms): 3,686 s on 16 vCPUs (Intel Xeon).", "ωB97X-D3(BJ) relaxation of a complex, its vibrations, and single points in four functionals, in PySCF (17 atoms): 1,046 s on 16 vCPUs (AMD EPYC).", "CCSD(T) in a triple-zeta basis, and MP2 in that and a quadruple-zeta one, in PySCF, 2 runs (15 to 17 atoms): 4,066 to 7,756 s each on 32 vCPUs (AMD EPYC, Intel Xeon).", "CCSD(T) in a triple-zeta basis, and MP2 in that and a quadruple-zeta one, in PySCF, 2 runs (5 to 12 atoms): 357 to 423 s each on 8 vCPUs (AMD EPYC).", "CCSD(T) in a triple-zeta basis, and MP2 in that and a quadruple-zeta one, in PySCF (2 atoms): 4 s on 4 vCPUs (AMD EPYC)."]}